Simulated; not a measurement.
{"formula": "Fr2ZnF6", "space_group": "Fm-3m", "property": "effective masses", "method": {"name": "r²SCAN without spin–orbit coupling or phonons, as the bare bands' conductivity masses, averaged over each edge's carriers at 300 K", "program": "The DFT code and BoltzTraP2 26.3.1"}, "notes": ["The distance to the next band is the least at one k-point, among the states within 0.1 eV of the edge.", "The masses are averaged over magnetic domains.", "Spin–orbit coupling on its heavy atoms can change the masses markedly.", "The moments are held in their order, which a real crystal may have lost at 300 K. Another order, even of nearly the same energy, can halve or double a heavy mass.", "The remaining notes are on the crystal's structure and ground state.", "Nearly all the compounds of Fr from which the hull is built are copies of like elements' compounds, so a missing competing phase is likelier than usual.", "With spin–orbit coupling a gap in r²SCAN is usually too narrow, so it needn't be nearer the real one than the gap without.", "r²SCAN can choose the wrong magnetic order, or give one to a crystal that really has none."], "caution": "Some of these results are doubtful; see the notes after them.", "values": {"electron_mass_mₑ": 21, "electron_density_of_states_mass_mₑ": 13, "effective_density_of_conduction_states_at_300_K_per_cm3": 1.1e+21, "distance_to_the_next_conduction_band_of_its_spin_eV": 0.0, "hole_mass_mₑ": 33, "hole_density_of_states_mass_mₑ": 31, "effective_density_of_valence_states_at_300_K_per_cm3": 4.4e+21, "distance_to_the_next_valence_band_of_its_spin_eV": 0.0}, "structure": {"cell": {"a": 9.167}, "sites": [["Fr", "8c", 0.25, 0.25, 0.25], ["Zn", "4a", 0, 0, 0], ["F", "24e", 0.2047, 0, 0]], "relaxed_in": "r²SCAN", "starting_structure": "a guess, made by putting other elements into another crystal's structure, with its cell estimated from like compounds, by learned potentials and a fit to DFT's volumes"}, "ground_state": {"method": "r²SCAN", "program": "dft", "energy_above_hull_meV_per_atom": 0, "magnetic_order": "antiferromagnetic", "kind_of_order_is_decided_in_this_method": false}, "notes_on_the_results": {"notes": ["HSE06 puts a band edge in another valley, so the masses may differ from these.", "The gap of these bands, 1.02 eV, is well under HSE06's, 2.08, so their edges may be other states than the real ones, or have other shapes.", "The magnetic cell is twice as large as the crystal's primitive cell. That folds the bands, so the next band can be the same one, brought from another wavevector.", "A check of the slopes at some points suggests that the interpolation makes the holes about 9% too heavy.", "The remaining notes are on the crystal's structure and ground state.", "The magnetic order is undecided, since the lowest states are too close to rank with confidence.", "The gap depends on the order: in r²SCAN and on the same k-points, another state, with a net moment of 2.0 μB per formula unit, has a gap that is 0.09 eV narrower.", "At its size, the gap in r²SCAN is typically 20 to 40% too narrow, by our tests, and can be under half the real one."], "on_the_method": {"known_error": "We have no test on magnets or on bands as narrow as its electrons' and holes', whose masses depend strongly on the functional, and whose real carriers often hop as small polarons."}}, "run_times": {"this_property": ["r²SCAN single point with band energies, 6 runs (18 atoms, 108 k-points, spin-polarised): from 27 s (bands at 19 k-points) to 2.7 min (bands at 320 k-points) on 16 vCPUs (Intel Xeon), summing to 8.2 min.", "BoltzTraP2, band interpolation and Boltzmann transport (18 atoms, 36 bands, 139 irreducible k-points): 9 s on 4 vCPUs (AMD EPYC).", "Together these used 2.2 vCPU-hours."]}}